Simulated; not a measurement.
{"formula": "BaS2F10", "space_group": "C2/c", "property": "phonon spectrum", "method": {"name": "harmonic phonons by finite displacements in r²SCAN+rVV10", "program": "The DFT code for the forces and phonopy 4.13 for the interpolation, with our own scripts for the force constants and sums", "known_error": "In our tests of r²SCAN on insulators without moments, the highest optical frequency at Γ, without any longitudinal shift, was typically 1.3% from the measured one (91 crystals) and the entropy at 298 K 1.2% (62), with nine in ten within about 6 and 4%, but one soft polar mode was 30% too low."}, "notes": ["The force constants are from frozen waves at 6 distinct wavevectors, on a superlattice that is at least 9 Å across.", "The LO–TO splitting is from Born charges and ε∞ found by perturbation theory with r²SCAN.", "The optical frequencies at Γ are without the shift of the longitudinal modes.", "The sums over the modes are given whether or not the crystal survives to each temperature, and leave out anharmonicity and thermal expansion.", "An instability between the calculated wavevectors could be missed, as could a weak one to a uniform strain.", "The Debye temperature is that of a Debye spectrum with the same mean frequency, and can lie far from the usual one, which rests on the sound waves.", "The dispersion's lines are in the reciprocal axes of the conventional cell, and run from Γ up to the wave that doubles the primitive cell. A point with * is interpolated, which is least sure for the lowest branches, and can make a real mode imaginary. At ζ = 0 the longitudinal modes have their shift for that direction. On a superlattice under 10 Å across, a low mode with * can be off by half or more, as one was in our test of HfVGe. Here the interpolation may well make the lowest modes too soft.", "Wavevectors q are in the reciprocal axes of the conventional cell.", "The remaining notes are on the crystal's structure and ground state.", "The gap of a halide in r²SCAN+rVV10 is typically 25 to 35% too narrow, by our tests."], "caution": "Some of these results are doubtful; see the notes after them.", "structure": {"cell": {"a": 16.582, "b": 4.503, "c": 10.429, "beta": 108.05}, "sites": [["Ba", "4e", 0, 0.0813, 0.25], ["S", "8f", 0.1506, 0.4371, 0.5455], ["F", "8f", 0.064, 0.2698, 0.5421], ["F", "8f", 0.0707, 0.4088, 0.8663], ["F", "8f", 0.1154, 0.2915, 0.137], ["F", "8f", 0.1665, 0.1372, 0.4548], ["F", "8f", 0.1998, 0.2743, 0.6832]], "relaxed_in": "r²SCAN+rVV10", "starting_structure": "a guess, made by putting other elements into another crystal's structure, and relaxing or resizing it with learned potentials"}, "values": {"has_imaginary_modes": null, "highest_frequency_cm-1": 823, "optical_frequencies_at_gamma_cm-1": [36, 39, 55, 60, 60, 61, 71, 73, 76, 81, 83, 86, 87, 92, 96, 108, 110, 120, 122, 130, 133, 138, 139, 144, 144, 145, 154, 170, 192, 206, 226, 231, 246, 250, 268, 271, 272, 274, 276, 312, 324, 338, 349, 354, 356, 358, 368, 404, 405, 408, 415, 437, 438, 440, 446, 476, 481, 483, 484, 495, 499, 500, 500, 524, 547, 564, 576, 673, 696, 725, 746, 758, 767, 777, 811], "highest_longitudinal_frequency_at_gamma_cm-1": 823, "frequencies_at_zone_boundary_cm-1": {"q = (1, 0, 0)": [9, 23, 27, 37, 44, 49, 54, 60, 61, 63, 76, 79, 83, 83, 86, 87, 100, 102, 109, 110, 115, 120, 121, 129, 134, 141, 143, 147, 148, 152, 185, 209, 211, 226, 230, 249, 251, 269, 271, 274, 275, 276, 321, 323, 338, 356, 357, 358, 358, 368, 402, 408, 408, 417, 430, 446, 447, 450, 481, 482, 483, 486, 497, 498, 499, 499, 532, 547, 563, 602, 681, 735, 744, 745, 764, 765, 786, 795], "q = (1, 0, 1/2)": [23, 23, 27, 27, 41, 41, 62, 62, 65, 65, 79, 79, 79, 79, 90, 90, 105, 105, 113, 113, 121, 121, 128, 128, 141, 141, 144, 144, 148, 148, 172, 172, 218, 218, 237, 237, 263, 263, 272, 272, 276, 276, 317, 317, 354, 354, 360, 360, 362, 362, 408, 408, 409, 409, 437, 437, 448, 448, 482, 482, 485, 485, 498, 498, 499, 499, 549, 549, 591, 591, 685, 685, 745, 745, 778, 778, 786, 786], "q = (0, 0, 1/2)": [26, 26, 31, 31, 38, 38, 54, 54, 71, 71, 74, 74, 75, 75, 91, 91, 96, 96, 115, 115, 124, 124, 136, 136, 141, 141, 144, 144, 147, 147, 200, 200, 218, 218, 237, 237, 264, 264, 273, 273, 274, 274, 328, 328, 348, 348, 357, 357, 366, 366, 406, 406, 414, 414, 439, 439, 443, 443, 482, 482, 484, 484, 498, 498, 500, 500, 557, 557, 566, 566, 714, 714, 730, 730, 772, 772, 811, 811], "q = (1/2, 1/2, 0)": [37, 45, 59, 59, 62, 63, 73, 75, 80, 83, 86, 89, 93, 96, 98, 103, 104, 106, 113, 117, 118, 121, 127, 133, 134, 138, 139, 140, 153, 164, 164, 167, 200, 205, 225, 242, 248, 253, 259, 260, 270, 273, 311, 325, 332, 344, 361, 362, 364, 369, 406, 409, 411, 414, 458, 465, 465, 475, 481, 484, 484, 488, 496, 496, 498, 499, 559, 566, 595, 614, 694, 700, 703, 708, 765, 772, 777, 794], "q = (1/2, 1/2, 1/2)": [38, 46, 57, 57, 62, 64, 71, 77, 83, 83, 88, 90, 96, 98, 100, 102, 102, 107, 109, 116, 119, 123, 124, 127, 136, 138, 139, 145, 149, 157, 165, 172, 202, 204, 233, 234, 250, 253, 258, 260, 271, 272, 319, 320, 336, 338, 362, 363, 367, 368, 408, 409, 412, 413, 456, 463, 470, 475, 481, 483, 486, 487, 497, 498, 498, 498, 565, 572, 591, 608, 695, 696, 706, 706, 766, 777, 778, 789]}, "dispersion_cm-1": {"(ζ, 0, 0)": {"ζ = 0": [0, 0, 0, 36, 39, 55, 60, 61, 61, 71, 73, 76, 81, 83, 86, 91, 92, 96, 108, 113, 120, 122, 130, 133, 138, 139, 143, 144, 145, 155, 192, 206, 208, 226, 231, 248, 250, 268, 271, 272, 274, 277, 322, 324, 338, 349, 356, 359, 359, 368, 404, 406, 409, 415, 438, 440, 446, 452, 480, 481, 483, 484, 496, 499, 500, 500, 531, 547, 564, 576, 696, 725, 745, 746, 762, 767, 777, 811], "ζ = 1/2*": [13, 17, 26, 27, 41, 53, 55, 62, 62, 68, 72, 78, 83, 83, 85, 89, 96, 97, 109, 111, 118, 121, 127, 129, 136, 141, 142, 145, 147, 153, 187, 208, 210, 226, 230, 248, 251, 269, 271, 273, 274, 276, 321, 324, 338, 352, 356, 359, 359, 368, 403, 407, 408, 416, 433, 444, 447, 451, 480, 482, 483, 485, 496, 499, 499, 499, 532, 547, 560, 591, 688, 730, 745, 745, 763, 767, 779, 806], "ζ = 1": [9, 23, 27, 37, 44, 49, 54, 60, 61, 63, 76, 79, 83, 83, 86, 87, 100, 102, 109, 110, 115, 120, 121, 129, 134, 141, 143, 147, 148, 152, 185, 209, 211, 226, 230, 249, 251, 269, 271, 274, 275, 276, 321, 323, 338, 356, 357, 358, 358, 368, 402, 408, 408, 417, 430, 446, 447, 450, 481, 482, 483, 486, 497, 498, 499, 499, 532, 547, 563, 602, 681, 735, 744, 745, 764, 765, 786, 795]}, "(0, ζ, 0)": {"ζ = 0": [0, 0, 0, 36, 39, 55, 60, 61, 61, 71, 73, 78, 83, 86, 87, 87, 92, 96, 108, 110, 120, 122, 130, 134, 138, 139, 143, 144, 154, 163, 170, 192, 207, 226, 231, 246, 250, 269, 271, 274, 275, 277, 312, 324, 338, 354, 356, 359, 362, 387, 404, 405, 409, 416, 437, 438, 446, 473, 476, 481, 483, 489, 495, 500, 500, 500, 524, 547, 576, 652, 673, 696, 746, 748, 758, 767, 777, 823], "ζ = 1/2*": [37, 46, 59, 59, 60, 65, 70, 78, 79, 82, 88, 90, 93, 94, 99, 100, 106, 107, 112, 115, 119, 121, 127, 133, 134, 137, 139, 144, 153, 161, 166, 167, 200, 206, 225, 242, 248, 254, 258, 260, 270, 273, 311, 324, 332, 345, 361, 363, 364, 369, 406, 410, 411, 414, 458, 464, 466, 476, 481, 483, 485, 488, 496, 496, 498, 499, 559, 566, 597, 613, 695, 696, 704, 710, 767, 769, 780, 794], "ζ = 1": [9, 23, 27, 37, 44, 49, 54, 60, 61, 63, 76, 79, 83, 83, 86, 87, 100, 102, 109, 110, 115, 120, 121, 129, 134, 141, 143, 147, 148, 152, 185, 209, 211, 226, 230, 249, 251, 269, 271, 274, 275, 276, 321, 323, 338, 356, 357, 358, 358, 368, 402, 408, 408, 417, 430, 446, 447, 450, 481, 482, 483, 486, 497, 498, 499, 499, 532, 547, 563, 602, 681, 735, 744, 745, 764, 765, 786, 795]}, "(0, 0, ζ)": {"ζ = 0": [0, 0, 0, 36, 39, 55, 60, 61, 62, 71, 73, 76, 81, 83, 86, 87, 92, 96, 108, 120, 122, 130, 133, 135, 138, 139, 143, 144, 145, 155, 192, 206, 207, 226, 231, 250, 258, 268, 271, 272, 275, 277, 324, 338, 339, 349, 356, 359, 364, 368, 404, 409, 413, 415, 438, 440, 440, 446, 481, 483, 484, 484, 497, 499, 500, 500, 547, 559, 564, 576, 696, 720, 725, 746, 767, 777, 811, 811], "ζ = 1/4*": [14, 16, 21, 34, 40, 48, 53, 63, 67, 69, 70, 76, 78, 81, 87, 91, 94, 95, 111, 118, 123, 128, 135, 135, 139, 139, 143, 144, 146, 152, 195, 205, 209, 224, 232, 246, 260, 267, 272, 273, 274, 276, 325, 333, 344, 349, 356, 358, 364, 367, 405, 408, 413, 414, 439, 439, 441, 446, 482, 483, 484, 484, 497, 498, 500, 500, 549, 561, 562, 572, 702, 719, 726, 740, 768, 775, 811, 811], "ζ = 1/2": [26, 26, 31, 31, 38, 38, 54, 54, 71, 71, 74, 74, 75, 75, 91, 91, 96, 96, 115, 115, 124, 124, 136, 136, 141, 141, 144, 144, 147, 147, 200, 200, 218, 218, 237, 237, 264, 264, 273, 273, 274, 274, 328, 328, 348, 348, 357, 357, 366, 366, 406, 406, 414, 414, 439, 439, 443, 443, 482, 482, 484, 484, 498, 498, 500, 500, 557, 557, 566, 566, 714, 714, 730, 730, 772, 772, 811, 811]}}, "density_of_states": {"bin_width_cm-1": 50, "percent_of_modes": [5, 15, 17, 4, 6, 7, 4, 6, 7, 13, 1, 3, 1, 2, 3, 5, 0]}, "mean_frequency_cm-1": 309, "mean_frequency_by_element_cm-1": {"Ba": 91, "S": 460, "F": 301}, "debye_temperature_of_the_mean_frequency_K": 593, "widest_gap_cm-1": 34, "branch_groups": [{"branches": 42, "range_cm-1": [0, 277], "kinetic_energy_percent": {"F": 78, "Ba": 14}}, {"branches": 8, "range_cm-1": [311, 387], "kinetic_energy_percent": {"F": 92}}, {"branches": 4, "range_cm-1": [402, 417], "kinetic_energy_percent": {"F": 81, "S": 19}}, {"branches": 12, "range_cm-1": [430, 501], "kinetic_energy_percent": {"F": 91}}, {"branches": 4, "range_cm-1": [524, 652], "kinetic_energy_percent": {"S": 61, "F": 39}}, {"branches": 8, "range_cm-1": [673, 823], "kinetic_energy_percent": {"F": 54, "S": 46}}], "zero_point_energy_meV_per_atom": 57.5, "vibrational_free_energy_meV_per_atom": {"50 K": 57, "100 K": 54, "200 K": 39, "298 K": 16, "600 K": -91, "1000 K": -289}, "vibrational_entropy_J_per_K_mol_atoms": {"50 K": 3.6, "100 K": 9.1, "200 K": 18.5, "298 K": 25.9, "600 K": 41.2, "1000 K": 53.4}, "isochoric_heat_capacity_J_per_K_mol_atoms": {"50 K": 5.6, "100 K": 10.5, "200 K": 16.7, "298 K": 20.0, "600 K": 23.4, "1000 K": 24.3}, "isochoric_specific_heat_at_298_K_J_per_g_K": 0.663, "mean_on_site_force_constant_N_per_m": {"Ba": 96, "S": 526, "F": 145}, "rms_displacement_along_one_axis_at_298_K_Å": null, "rms_displacement_along_one_axis_at_0_K_Å": null, "rms_displacement_by_axis_at_298_K_Å": null}, "ground_state": {"method": "r²SCAN+rVV10", "program": "dft", "energy_above_hull_meV_per_atom": 84, "magnetic_order": "none"}, "notes_on_the_results": {"notes": ["No mode is imaginary at the wavevectors that were calculated. Between them the interpolation dips to 13i cm⁻¹ in a few modes, which is probably its own error. Calculated directly at q = (1/6, 1/6, 0), where it gave 11i, the lowest mode is 14 cm⁻¹.", "The mode of 9 cm⁻¹ at the zone-boundary point q = (1, 0, 0) is within the calculation's noise of zero, and so might be imaginary.", "The zone's boundary is listed only where a wave doubles the cell. The softest mode there has 49% of its kinetic energy on F, 37% on Ba and 14% on S. F moves furthest.", "The displacements are unsettled and may be far off, and the sums at 50 to 200 K are less sure than the rest, since they rest on the longest waves, which the interpolation makes too soft.", "The remaining notes are on the crystal's structure and ground state.", "The crystal's relaxation moved far from the starting structure."]}, "run_times": {"this_property": ["r²SCAN+rVV10 single point, 220 runs: from 6 s (26 atoms, 48 k-points) to 1.9 min (156 atoms, 6 k-points) on 16 vCPUs, summing to 2.1 h.", "r²SCAN DFPT permittivity and Born charges with their ground state (26 atoms, 25 k-points, further k-points of its own for the field's response): 17 s on 16 vCPUs (Intel Xeon).", "phonopy, phonon spectrum and thermal properties from given force constants (26 atoms): 12 s on 4 vCPUs (AMD EPYC).", "phonopy, phonon density of states from given force constants (26 atoms): 5 s on 4 vCPUs (AMD EPYC).", "phonopy, phonon dispersion from given force constants (26 atoms): 2 s on 4 vCPUs (AMD EPYC).", "Together these used 34 vCPU-hours."]}}